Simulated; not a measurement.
{"property": "how strain changes a point defect's energies", "host": "wurtzite ZnO", "formula": "ZnO", "defect": "C on a site of O", "symbol": "C_O", "method": "Plane-wave PAW DFT, in a supercell of 300 sites with one k-point at Γ, Gaussian smearing of 0.01 eV and no symmetry, at 0 K and without vibrations, dispersion or spin–orbit coupling. Each charge starts from its own lowest site, structure and spin, which a search of many sites, rebonded shapes and random moves had found in r²SCAN and HSE06, without strain. HSE06 relaxed the atoms to 0.005 eV/Å without strain, and to 0.01 at each strain of the series. DD-r²SCAN and r²SCAN each moved the atoms again, without strain. Each method has its own lattice and elastic constants, and its cutoff's middle is 510 eV in HSE06, 570 eV in DD-r²SCAN and 570 eV in r²SCAN. DD-r²SCAN is a dielectric-dependent global hybrid on r²SCAN, whose 23.1% of exact exchange is the inverse of r²SCAN's optical permittivity. Each relaxed cell was searched for lower electronic states, with an open shell's net spin held. A strained one starts from the unstrained structure and magnetic order, so another form may come lower under strain. Dipoles come from the stress less the perfect supercell's, averaged over the defect's own symmetry. Charged formation energies have Kumagai and Oba's correction, with r²SCAN's static permittivity and its slope in the strain. Their dipoles take the band edge's own slope, in place of the program's estimated offset.", "known_error": "Against measurements, and as a share of their mean size, HSE06 missed the volumes of 12 dopants in Si, Ge, GaAs and diamond by 20% on average, the pressure shifts of 16 levels in Si, Ge, GaAs and InP by 19%, and the traceless dipoles of 6 defects in Si and diamond by 26%, with every clear sign right. Most of those levels' shifts are largely the band's own. No other host was checked, and so no oxide or nitride.", "definitions": "Strain and stress are positive in tension. The conventional cell's a lies along x and its b in the plane of x and y, and tensors are listed as xx, yy, zz, yz, xz and xy. The elastic dipole is minus the formation energy's slope in the strain, with the atoms' chemical potentials fixed. The relaxation volume is that energy's slope in the pressure, where 1 Å³ is 6.24 meV/GPa. It's the crystal's change of volume at a fixed number of sites. An atom's listed neighbours are only its nearest, and may leave out bonds that are over about a tenth longer. A charged defect's values depend on where its electrons go, and have the Fermi level tied to the valence band's top unless they name the conduction band. Where a strain splits either edge, dipoles and slopes take its mean, while the series takes the highest valence state and the lowest conduction one. Under biaxial strain the crystal is a film on the named plane with a free face, and under uniaxial stress a bar along the named direction with free sides, both by linear elasticity. Slopes are for the printed orientation under each equivalent plane or direction. The series takes at each sign the one that lowers the energy most, as if the defect could turn. Each charge is oriented and turned by itself, so the difference of two charges' printed slopes needn't be a level's. The values hold only for the printed form and its copies under the host's symmetry. Any form on an unlike site or along an unlike bond (basal instead of along c, or the reverse) wasn't strained, though it can lie close in energy and have slopes of the other sign.", "notes": ["By the search it can also take the charge +2, +4 and +6, at which it wasn't strained.", "At a biaxial strain of -2% in HSE06, the charge 0 may have changed its form, as an atom moved 0.18 Å and its energy is 16 meV lower than the stresses account for."], "host_crystal": {"space_group": "P6_3mc", "a_b_c_Å": {"HSE06": [3.249, 3.249, 5.221], "DD-r²SCAN": [3.226, 3.226, 5.176], "r²SCAN": [3.236, 3.236, 5.211]}, "volume_per_atom_Å3": {"HSE06": 11.94, "DD-r²SCAN": 11.66, "r²SCAN": 11.81}, "bulk_modulus_GPa": {"HSE06": 145, "DD-r²SCAN": 158, "r²SCAN": 150}, "elastic_constants_in_HSE06_GPa": {"C11": 213, "C12": 121, "C13": 105, "C33": 219, "C44": 43, "C66": 46}, "band_gap_eV": {"HSE06": 2.52, "DD-r²SCAN": 3.41, "r²SCAN": 1.26}, "gap_under_pressure_meV_per_GPa": {"HSE06": 16.1, "DD-r²SCAN": 15.4, "r²SCAN": 10.3}, "dipole_to_add_per_unit_charge_for_the_conduction_band_in_HSE06_eV": [1.6, 1.6, 3.6, 0.0, 0.0, 0.0]}, "states": [{"charge": 0, "net_spin_μB": 2, "structure_in_HSE06": {"point_group_within_0.04_Å": "m", "in_words": "One C has 4 Zn at 2.02 to 2.06 Å, and lies on a site of O, which in the perfect crystal has 4 neighbours at a mean 1.98 Å. The largest moments, in μB, are 1.06 on C, 0.14 on Zn, 0.14 on Zn and 0.14 on Zn.", "nearest_atoms_Å": ["C 0.00 0.00 0.00", "Zn 0.00 1.95 0.52", "Zn -1.61 -1.04 0.68", "Zn 1.60 -1.04 0.68", "Zn 0.00 0.10 -2.06"]}, "Bader_charges_and_volumes_in_HSE06": "C -1.02 e and 15.3 Å³; the perfect host's O -1.31 e and 13.4 Å³; the perfect host's Zn +1.31 e and 10.4 Å³", "elastic_dipole_eV": {"HSE06": [1.1, 4.9, 2.7, -1.6, 0.0, 0.0], "DD-r²SCAN": [1.4, 5.3, 3.0, -1.6, 0.0, 0.0], "r²SCAN": [0.4, 3.6, 2.4, -1.6, 0.0, 0.0]}, "relaxation_volume_Å3": {"HSE06": 3.2, "DD-r²SCAN": 3.3, "r²SCAN": 2.3}, "slopes_of_the_formation_energy": {"meV_per_%_of_biaxial_strain": {"(0 0 1)": {"HSE06": -34, "DD-r²SCAN": -36, "r²SCAN": -16}}, "meV_per_%_of_strain_under_uniaxial_stress": {"[1 0 0]": {"HSE06": 17, "DD-r²SCAN": 19, "r²SCAN": 19}, "[1 1 0], [0 1 0]": {"HSE06": -23, "DD-r²SCAN": -24, "r²SCAN": -16}}}}, {"charge": -1, "net_spin_μB": 1, "structure_in_HSE06": {"point_group_within_0.04_Å": "m", "in_words": "One C has 4 Zn at 1.96 to 1.98 Å, and lies on a site of O, which in the perfect crystal has 4 neighbours at a mean 1.98 Å. The largest moments, in μB, are 0.51 on C.", "nearest_atoms_Å": ["C 0.00 0.00 0.00", "Zn 0.00 1.82 0.71", "Zn -1.68 -0.86 0.54", "Zn 1.68 -0.86 0.54", "Zn 0.00 -0.13 -1.97"]}, "Bader_charges_and_volumes_in_HSE06": "C -1.28 e and 15.1 Å³", "elastic_dipole_eV": {"HSE06": [4.1, 1.1, 3.0, 1.7, 0.0, 0.0], "DD-r²SCAN": [4.1, 1.2, 2.9, 1.8, 0.0, 0.0], "r²SCAN": [3.0, 0.0, 2.3, 1.5, 0.0, 0.0]}, "relaxation_volume_Å3": {"HSE06": 3.0, "DD-r²SCAN": 2.8, "r²SCAN": 1.9}, "relaxation_volume_with_the_Fermi_level_at_the_conduction_band_Å3": {"HSE06": 0.4, "DD-r²SCAN": 0.3, "r²SCAN": 0.3}, "slopes_of_the_formation_energy": {"meV_per_%_of_biaxial_strain": {"(0 0 1)": {"HSE06": -23, "DD-r²SCAN": -23, "r²SCAN": -7}}, "meV_per_%_of_strain_under_uniaxial_stress": {"[1 0 0]": {"HSE06": -28, "DD-r²SCAN": -28, "r²SCAN": -24}, "[1 1 0], [0 1 0]": {"HSE06": 4, "DD-r²SCAN": 4, "r²SCAN": 9}}}}], "levels": [{"transition": "(0/-1)", "notes": ["In r²SCAN it lies outside the gap."], "above_the_valence_band_eV": {"HSE06": 2.23, "DD-r²SCAN": 2.73, "r²SCAN": 1.34}, "growth_of_its_distance_from_the_valence_band_meV_per_GPa": {"HSE06": -1, "DD-r²SCAN": -3, "r²SCAN": -2}, "growth_of_its_distance_from_the_conduction_band_meV_per_GPa": {"HSE06": 17, "DD-r²SCAN": 18, "r²SCAN": 13}}], "agreement_of_the_methods": "Each of the defect's volumes and slopes has 3 methods. Of the 9 that aren't close to zero, they agree on every sign, and their range is a median 34% of the largest size.", "series_in_HSE06": {"hydrostatic_pressure": {"volume_change_%": [-1.5, 0.0, 1.5], "pressure_GPa": [2.25, 0.0, -2.1], "band_gap_eV": [2.559, 2.524, 2.489], "charge_0": {"change_in_formation_energy_meV": [43, 0, -44], "mean_distance_from_C_to_its_4_nearest_Zn_Å": [2.022, 2.035, 2.048]}, "charge_-1": {"change_in_formation_energy_meV": [39, 0, -42], "mean_distance_from_C_to_its_4_nearest_Zn_Å": [1.955, 1.963, 1.971]}, "(0/-1)_above_the_valence_band_eV": [2.222, 2.226, 2.228]}, "biaxial_strain_on_(0 0 1)": {"strain_%": [-2.0, -1.0, 0.0, 1.0, 2.0], "stress_GPa": [-4.88, -2.39, 0.0, 2.27, 4.43], "volume_change_per_unit_strain": 1.04, "band_gap_eV": [2.508, 2.519, 2.524, 2.523, 2.516], "rise_of_the_valence_top_beyond_its_mean_slope_meV": [2, 1, 0, 1, 3], "charge_0": {"change_in_formation_energy_meV": [-35, 16, 0, -43, -96], "mean_distance_from_C_to_its_4_nearest_Zn_Å": [2.026, 2.029, 2.035, 2.049, 2.062]}, "charge_-1": {"change_in_formation_energy_meV": [-5, 9, 0, -33, -80], "mean_distance_from_C_to_its_4_nearest_Zn_Å": [1.952, 1.957, 1.963, 1.972, 1.981]}, "(0/-1)_above_the_valence_band_eV": [2.257, 2.22, 2.226, 2.236, 2.242]}, "uniaxial_stress_along_[1 0 0]_unless_another_is_named": {"strain_%": [-1.0, 0.0, 1.0], "stress_GPa": [-1.33, 0.0, 1.3], "volume_change_per_unit_strain": 0.29, "band_gap_eV": [2.506, 2.524, 2.507], "rise_of_the_valence_top_beyond_its_mean_slope_meV": [17, 0, 16], "charge_0": {"direction": ["[1 0 0]", null, "[1 1 0]"], "change_in_formation_energy_meV": [-18, 0, -29], "mean_distance_from_C_to_its_4_nearest_Zn_Å": [2.032, 2.035, 2.041]}, "charge_-1": {"direction": ["[1 1 0]", null, "[1 0 0]"], "change_in_formation_energy_meV": [-27, 0, -44], "mean_distance_from_C_to_its_4_nearest_Zn_Å": [1.961, 1.963, 1.965]}, "(0/-1)_above_the_valence_band_eV": [2.217, 2.226, 2.212]}}, "run_times": ["HSE06 relaxation and search for lower states of the perfect supercell, in the DFT code (300 atoms): 42 s on one H200.", "HSE06 relaxation and search for lower states, in the DFT code, 3 runs (300 atoms): 53 to 100 s each on one H200.", "HSE06 relaxations and searches for lower states under strain of the perfect supercell, in the DFT code, 4 runs (300 atoms): 83 to 149 s each on one H200.", "HSE06 relaxations and searches for lower states under strain, in the DFT code, 2 runs (300 atoms): 346 to 408 s each on one H200.", "DD-r²SCAN relaxation and search for lower states of the perfect supercell, in the DFT code (300 atoms): 66 s on one H200.", "DD-r²SCAN relaxation and search for lower states, in the DFT code, 2 runs (300 atoms): 72 to 80 s each on one H200.", "r²SCAN relaxation and search for lower states of the perfect supercell, in the DFT code (300 atoms): 86 s on 32 vCPUs (AMD EPYC).", "r²SCAN relaxation and search for lower states, in the DFT code, 2 runs (300 atoms): 203 to 376 s each on 32 vCPUs (AMD EPYC, Intel Xeon)."]}